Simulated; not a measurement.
{"material": "P6₃/mmc Ti₂AlN(0001) on R-3m Bi₂Te₃(0001)", "family": "metals on semiconductors and insulators", "design": {"substrate": "Bi2Te3", "film": "Ti2AlN", "fit": 1}, "method": "One abrupt interface between two stoichiometric slabs in vacuum, at 0 K, with the film strained to the substrate. Indices are on the axes of each space group's standard setting. Each crystal was relaxed beforehand in r²SCAN+rVV10 in VASP. The learned potential PET-MAD ranked its faces and endings, and with D3 chose the arrangement, and but for magnetic metals and some other magnets set the film's thinning and inner displacements and each slab's far face, which DFT holds as they are. r²SCAN+rVV10 in our DFT code (PAW, 480 eV, dipole correction) relaxed up to 6 Å on each side of the interface, and the same atoms of each slab alone, for up to three pairs of endings. The values are those of the pair with the highest work of separation less the cost of its two cuts, which is the potential's less what the bare slabs gain in DFT. Band edges are those of the unstrained bulk crystals in HSE06, plus any spin–orbit shift, lined up by the atoms' potentials in each slab's middle, and followed to the interface along any field there. The spin–orbit shifts of Bi₂Te₃ are HSE06's own, on that build. They're how far the whole zone's edges move, against the mean potential, when the coupling is turned on.", "check_against_measurements": {"summary": "The barriers were compared with published measurements on 249 pairs, whatever face was measured and with a pair's two barriers related by its measured gap, and were 0.45 eV off for electrons and 0.53 for holes (root mean square), with the largest misses on wide gaps. Their differences between two substrates under one metal beat predicting none, though for electrons only narrowly without the gaps of over 5 eV, but those between two metals on one substrate didn't: they were 0.44 eV off against 0.38, though 70% of those measured at 0.2 eV or more had the right sign. The works were compared with those of 62 pairs, mostly from liquid drops on ceramics or glass and then raised by 28% (the median by which the solid metals' calculated surface energies exceed their liquids' measured surface tensions), and were 0.76 J/m² too high on average, most of all on nitrides, SiC and diamond, and their differences were worse than predicting none (1.04 against 0.54 J/m²). The dipole is unchecked. Where two metals' barriers were calculated to differ by 0.65 eV or more, the measured difference was typically a third of that, so a ranking of metals is the calculation's, and may not hold in real contacts. The 25 electron barriers that were calculated at 0.6 eV or less, with 1.5 eV or more for holes, were 0.5 eV too low on average. About a fifth of the library was added after this comparison: most of its magnets, ordered alloys and semimetals, every crystal of over 24 atoms, and those with Pr, Nd or a noble gas. Eleven electron barriers with those metals, seven of them Cr's, were then 0.77 eV off, or 0.43 without Cr on BN, which was 2.2 eV too low. Three more were stopped unfinished.", "properties": {"electron barrier": {"bar": "missed, with an error in a change of substrate of 0.63 eV, against a bar of 0.40 and 1.31 for predicting no change", "least_change_taken_as_resolved": "0.65 eV"}, "hole barrier": {"bar": "missed, with an error in a change of substrate of 0.80 eV, against a bar of 0.40 and 1.71 for predicting no change", "least_change_taken_as_resolved": "0.8 eV"}}, "failed": {"a barrier's change between two metals on one substrate": "an error of 0.44 eV, against a bar of 0.40 and 0.38 for predicting no change", "work of separation": "an error in a change of 1.04 J/m², against a bar of 0.45 and 0.54 for predicting no change"}}, "known_limit": "Against measurements of liquid metals on crystals with a gap, this method's works of separation did worse than predicting no change. They are those of ideal, clean faces, and can be many times the measured ones, above all on diamond, SiC and nitrides. Our DFT code often warns that a k-mesh, which is shifted off Γ, lacks the crystal's symmetry. For 107 bulk crystals with that warning, the HSE06 gaps were within 0.1 eV of VASP's. Its effect on the slabs is untested.", "warnings": ["Nothing tests how far the two crystals would react in time, or whether this interface could be grown. Other faces, endings or oxygen contents can give very different values."], "caution": "Some of these results are doubtful; see the notes after them.", "substrate": {"formula": "Bi2Te3", "space_group": "R-3m", "lattice_lengths_A": [4.393, 4.393, 31.582], "face": "(0001)", "cells_in_the_ending": 1, "outer_planes_before_relaxing": "Te, Bi at 1.7 Å", "on_the_relaxed_bare_face": "each element's outermost atom lies at a depth of 0.0 Å for Te and 1.7 Å for Bi", "hse06_gap_eV": 0.08, "r2scan_rvv10_gap_without_spin_orbit_coupling_eV": 0.72, "spin_orbit_coupling_included": true, "bare_ionisation_energy_eV": 5.3, "bare_electron_affinity_eV": 5.21}, "film": {"formula": "Ti2AlN", "space_group": "P6_3/mmc", "lattice_lengths_A": [2.975, 2.975, 13.605], "face": "(0001)", "cells_in_the_ending": 1, "outer_planes_before_relaxing": "Ti, N at 1.2 Å, Ti at 2.3 Å", "on_the_relaxed_bare_face": "each element's outermost atom lies at a depth of 0.0 Å for Ti, 1.2 Å for N and 4.6 Å for Al", "note": "The lattice lengths are the unstrained crystal's, and the bare levels the strained film's.", "bare_work_function_eV": 4.88}, "fit": "9 cells of Ti₂AlN(0001) on 4 of Bi₂Te₃(0001), with [2-1-10] along [1-210], in 66.9 Å² and 132 atoms; the film is strained by −1.6% and −1.6% in the plane and +1.0% along its normal", "values": {"electron_barrier_eV": null, "hole_barrier_eV": null, "work_of_separation_J_per_m2": 2.26, "shortest_distance_across_A": 2.67, "interface_dipole_eV": null}, "standard_errors": {"electron_barrier_eV": null, "hole_barrier_eV": null, "interface_dipole_eV": null}, "definitions": {"electron_barrier_eV": "The substrate's conduction edge less the Fermi level.", "hole_barrier_eV": "The Fermi level less the substrate's valence edge.", "work_of_separation_J_per_m2": "The energy to part the interface into two relaxed slabs, with the film still strained.", "shortest_distance_across_A": "The shortest distance between an atom of the substrate and one of the film.", "interface_dipole_eV": "How far joining raises the film's levels against the substrate's, from where a common vacuum level puts them.", "standard_errors": "Rough allowances for tied endings, a field in a slab, charge in r²SCAN's bands or a semimetal's gap on the k-mesh. They aren't statistical, and leave out the method's own error."}, "search": ["the learned potential PET-MAD, with D3's dispersion, relaxed 32 placings of 2 pairs of endings, and has a work of separation of 2.76 J/m² for this one", "Bi₂Te₃ ends, before relaxing and in one cell of its face, in Te, Bi at 1.7 Å", "Ti₂AlN ends, before relaxing and in one cell of its face, in Ti, N at 1.2 Å, Ti at 2.3 Å"], "other_endings": [], "bonding": "shortest distance across 2.67 Å (Ti–Te, the film's atom first); contacts within 1.17 times their covalent radii and 0.7 Å of both atoms' shortest: Ti–Te 17.9 per nm² at 2.67–2.88 Å, Ti–Bi 4.5 per nm² at 2.93–2.94 Å", "structure": {"cell_A": [[8.786, 0.0, 0.0], [-4.393, 7.609, 0.0], [0.0, 0.0, 56.0]], "symbols": "Te Bi Te Bi Te Te Bi Te Bi Te Te Bi Te Bi Te Te Bi Te Bi Te Te Bi Te Bi Te Te Bi Te Bi Te Te Bi Te Bi Te Te Bi Te Bi Te Te Bi Te Bi Te Te Bi Te Bi Te Te Bi Te Bi Te Te Bi Te Bi Te Al Ti N Ti Al Ti N Ti Al Ti N Ti Al Ti N Ti Al Ti N Ti Al Ti N Ti Al Ti N Ti Al Ti N Ti Al Ti N Ti Al Ti N Ti Al Ti N Ti Al Ti N Ti Al Ti N Ti Al Ti N Ti Al Ti N Ti Al Ti N Ti Al Ti N Ti Al Ti N Ti", "substrate_atoms": 60, "positions_from_the_learned_potential_A": [[0.01, 0.0, 6.75], [2.2, 1.27, 8.46], [0.0, 2.54, 10.52], [0.0, 0.0, 12.56], [2.2, 1.27, 14.28], [0.0, 2.54, 17.29], [2.2, 3.8, 19.01], [2.2, 1.27, 21.05], [0.0, 2.54, 23.09], [2.2, 3.8, 24.81], [2.2, 1.27, 27.82], [-0.0, 2.54, 29.54], [4.39, 7.52, 31.66], [2.07, 1.34, 33.37], [-0.01, 2.52, 35.59], [-2.19, 3.81, 6.75], [0.01, 5.08, 8.46], [-2.19, 6.34, 10.52], [-2.2, 3.8, 12.56], [-0.0, 5.07, 14.28], [-2.2, 6.34, 17.29], [-0.0, 7.61, 19.01], [-0.0, 5.07, 21.05], [-2.2, 6.34, 23.09], [-0.0, 7.61, 24.81], [0.0, 5.07, 27.82], [-2.2, 6.34, 29.54], [6.52, 3.85, 31.66], [-0.0, 4.93, 33.37], [-1.71, 6.61, 35.65], [4.4, 0.0, 6.75], [6.6, 1.27, 8.46], [4.4, 2.54, 10.52], [4.39, 0.0, 12.56], [6.59, 1.27, 14.28], [4.39, 2.54, 17.29], [6.59, 3.8, 19.01], [6.59, 1.27, 21.05], [4.39, 2.54, 23.09], [6.59, 3.8, 24.81], [6.59, 1.27, 27.82], [4.39, 2.54, 29.54], [-0.01, 7.6, 31.76], [6.7, 1.34, 33.37], [4.38, 1.98, 35.65], [2.2, 3.81, 6.75], [4.4, 5.08, 8.46], [2.2, 6.34, 10.52], [2.2, 3.8, 12.56], [4.39, 5.07, 14.28], [2.2, 6.34, 17.29], [4.39, 7.61, 19.01], [4.39, 5.07, 21.05], [2.2, 6.34, 23.09], [4.39, 7.61, 24.81], [4.39, 5.07, 27.82], [2.2, 6.34, 29.54], [2.27, 3.85, 31.66], [4.4, 5.06, 35.44], [1.72, 6.62, 35.65], [5.86, 4.21, 49.25], [4.4, 3.37, 47.01], [4.4, 5.06, 45.83], [5.86, 4.22, 44.65], [4.4, 3.37, 42.43], [5.88, 4.2, 40.23], [4.4, 5.06, 39.14], [4.4, 3.43, 37.9], [0.01, 4.21, 49.25], [-1.46, 3.37, 47.01], [-1.46, 5.06, 45.83], [0.01, 4.22, 44.65], [-1.46, 3.37, 42.43], [0.01, 4.21, 40.19], [-1.46, 5.06, 39.03], [-1.47, 3.38, 37.85], [2.94, 4.21, 49.25], [1.47, 3.37, 47.01], [1.47, 5.06, 45.83], [2.93, 4.22, 44.65], [1.47, 3.37, 42.43], [2.91, 4.2, 40.23], [1.47, 5.06, 39.03], [1.48, 3.38, 37.85], [7.33, 1.68, 49.25], [5.86, 0.83, 47.01], [5.86, 2.53, 45.83], [7.33, 1.68, 44.65], [5.86, 0.83, 42.43], [7.33, 1.68, 40.19], [5.86, 2.53, 39.03], [5.86, 0.84, 37.82], [1.47, 1.68, 49.25], [0.01, 0.83, 47.01], [0.01, 2.53, 45.83], [1.47, 1.68, 44.65], [0.01, 0.83, 42.43], [1.47, 1.68, 40.19], [0.0, 2.53, 39.01], [0.0, 0.82, 37.84], [4.4, 1.68, 49.25], [2.94, 0.83, 47.01], [2.93, 2.53, 45.83], [4.4, 1.68, 44.65], [2.94, 0.83, 42.43], [4.4, 1.67, 40.19], [2.94, 2.53, 39.03], [2.93, 0.84, 37.83], [4.4, 6.75, 49.25], [2.94, 5.91, 47.01], [2.93, 7.6, 45.83], [4.4, 6.75, 44.65], [2.94, 5.91, 42.43], [4.4, 6.78, 40.23], [2.93, 7.6, 39.03], [2.98, 5.88, 37.9], [-1.46, 6.75, 49.25], [-2.92, 5.91, 47.01], [-2.92, 7.6, 45.83], [-1.46, 6.75, 44.65], [-2.92, 5.91, 42.43], [-1.45, 6.76, 40.19], [-2.92, 7.59, 39.03], [-2.97, 5.88, 37.9], [1.47, 6.75, 49.25], [0.01, 5.91, 47.01], [0.01, 7.6, 45.83], [1.47, 6.75, 44.65], [0.01, 5.91, 42.43], [1.46, 6.76, 40.19], [0.0, 7.6, 38.99], [0.0, 5.91, 37.82]], "relaxed_positions_A": [[0.01, 0.0, 6.75], [2.2, 1.27, 8.46], [0.0, 2.54, 10.52], [0.0, 0.0, 12.56], [2.2, 1.27, 14.28], [0.0, 2.54, 17.29], [2.2, 3.8, 19.01], [2.2, 1.27, 21.05], [0.0, 2.54, 23.09], [2.2, 3.8, 24.81], [2.2, 1.27, 27.82], [0.0, 2.54, 29.54], [4.39, 7.53, 31.66], [1.98, 1.39, 33.37], [-0.0, 2.53, 35.6], [-2.19, 3.81, 6.75], [0.01, 5.08, 8.46], [-2.19, 6.34, 10.52], [-2.2, 3.8, 12.56], [0.0, 5.07, 14.28], [-2.2, 6.34, 17.29], [0.0, 7.61, 19.01], [0.0, 5.07, 21.05], [-2.2, 6.34, 23.09], [0.0, 7.61, 24.81], [0.0, 5.07, 27.82], [-2.2, 6.34, 29.54], [6.53, 3.84, 31.65], [-0.04, 4.94, 33.38], [-1.74, 6.61, 35.66], [4.4, 0.0, 6.75], [6.6, 1.27, 8.46], [4.4, 2.54, 10.52], [4.39, 0.0, 12.56], [6.59, 1.27, 14.28], [4.39, 2.54, 17.29], [6.59, 3.8, 19.01], [6.59, 1.27, 21.05], [4.39, 2.54, 23.09], [6.59, 3.8, 24.81], [6.59, 1.27, 27.82], [4.39, 2.54, 29.54], [0.04, 7.59, 31.68], [6.67, 1.36, 33.38], [4.38, 1.99, 35.66], [2.2, 3.81, 6.75], [4.4, 5.08, 8.46], [2.2, 6.34, 10.52], [2.2, 3.8, 12.56], [4.39, 5.07, 14.28], [2.2, 6.34, 17.29], [4.39, 7.61, 19.01], [4.39, 5.07, 21.05], [2.2, 6.34, 23.09], [4.39, 7.61, 24.81], [4.39, 5.07, 27.82], [2.2, 6.34, 29.54], [2.26, 3.85, 31.65], [4.39, 5.07, 35.51], [1.72, 6.61, 35.66], [5.85, 4.22, 49.31], [4.39, 3.38, 47.07], [4.39, 5.07, 45.89], [5.85, 4.22, 44.71], [4.39, 3.38, 42.49], [5.86, 4.22, 40.25], [4.39, 5.07, 39.11], [4.38, 3.41, 37.93], [-0.01, 4.22, 49.31], [-1.47, 3.38, 47.07], [-1.47, 5.07, 45.89], [-0.01, 4.22, 44.71], [-1.47, 3.38, 42.49], [-0.01, 4.23, 40.23], [-1.47, 5.06, 39.06], [-1.47, 3.38, 37.89], [2.92, 4.22, 49.31], [1.46, 3.38, 47.07], [1.46, 5.07, 45.89], [2.92, 4.22, 44.71], [1.46, 3.38, 42.49], [2.92, 4.22, 40.26], [1.46, 5.07, 39.06], [1.45, 3.38, 37.88], [7.32, 1.68, 49.31], [5.85, 0.84, 47.07], [5.85, 2.53, 45.89], [7.31, 1.69, 44.71], [5.85, 0.84, 42.49], [7.31, 1.68, 40.23], [5.86, 2.54, 39.06], [5.87, 0.86, 37.84], [1.46, 1.68, 49.31], [-0.01, 0.84, 47.07], [-0.01, 2.53, 45.89], [1.46, 1.69, 44.71], [-0.01, 0.84, 42.49], [1.46, 1.68, 40.22], [-0.01, 2.53, 39.06], [-0.01, 0.85, 37.88], [4.39, 1.68, 49.31], [2.92, 0.84, 47.07], [2.92, 2.53, 45.89], [4.39, 1.69, 44.71], [2.92, 0.84, 42.49], [4.39, 1.68, 40.21], [2.92, 2.54, 39.06], [2.9, 0.85, 37.85], [4.39, 6.76, 49.31], [2.92, 5.91, 47.07], [2.92, 7.61, 45.89], [4.39, 6.76, 44.71], [2.92, 5.92, 42.49], [4.38, 6.77, 40.26], [2.93, 7.61, 39.06], [2.94, 5.9, 37.92], [-1.47, 6.76, 49.31], [-2.94, 5.91, 47.07], [-2.94, 7.61, 45.89], [-1.47, 6.76, 44.71], [-2.94, 5.92, 42.49], [-1.46, 6.76, 40.22], [-2.94, 7.61, 39.06], [-2.96, 5.9, 37.93], [1.46, 6.76, 49.31], [-0.01, 5.91, 47.07], [-0.01, 7.61, 45.89], [1.46, 6.76, 44.71], [-0.01, 5.92, 42.49], [1.45, 6.77, 40.21], [-0.01, 7.61, 38.99], [-0.01, 5.9, 37.84]], "largest_force_eV_per_A": 0.041}, "notes_on_the_results": {"warnings": ["Spin–orbit coupling may close or invert Bi₂Te₃'s gap, so its edges may be out by a few tenths of an eV.", "The Fermi level has reached r²SCAN's own conduction band, whose carriers hold it back, so the barriers are less sure. The edges are read just behind the relaxed atoms.", "The joined cell has rearranged, moving an atom of Bi in Bi₂Te₃ by 1.9 Å, and another search could end elsewhere.", "The crystals have begun to react or mix, and the values include that. These atoms have lost at least half of their shortest bonds to their own crystal, and are bonded to the other: 1 Bi of Bi₂Te₃ (from Te to Ti).", "The comparison with measurements had no search of the whole zone, and took every spin–orbit shift from r²SCAN, so it doesn't test how the edges of Bi₂Te₃ are found here."], "why_null": "Values of electron_barrier_eV, hole_barrier_eV and interface_dipole_eV that aren't known to be sound are left out."}, "run_times": ["structure search with the learned potential PET-MAD and D3 (132 atoms): 154 s on 16 vCPUs (AMD EPYC).", "r²SCAN+rVV10 potentials and edges of a bulk crystal in our DFT code (5 atoms): 7 s on 16 vCPUs (AMD EPYC).", "HSE06 band edges of a bulk crystal in our DFT code (5 atoms): 10 s on 16 vCPUs (AMD EPYC).", "r²SCAN+rVV10 relaxation of a slab in our DFT code, 3 runs (60 to 132 atoms): 41 to 261 s each on 16 vCPUs (AMD EPYC, Intel Xeon).", "r²SCAN+rVV10 single point of a slab in our DFT code, 3 runs (60 to 132 atoms): 19 to 270 s each on 16 vCPUs (AMD EPYC).", "HSE06 band edges of Bi₂Te₃, at listed points and over the zone, in our DFT code (5 atoms): 14 s on 16 vCPUs (AMD EPYC).", "HSE06 band edges of Bi₂Te₃ over the zone, without and with spin–orbit coupling, each started from r²SCAN, in our DFT code (5 atoms): 174 s on 16 vCPUs (Intel Xeon)."]}